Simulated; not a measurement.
{"formula": "VPd3Pt4", "space_group": "C2/m", "property": "Bader charges", "method": {"name": "r²SCAN, with Bader's analysis of the density", "program": "our DFT code", "known_error": "In our tests on over 100 crystals, our DFT code's and VASP's mean charges of an element differed by 0.01 e in the median, and by about 0.3 e at most, in perchlorates, where our DFT code's match a calculation with all the electrons."}, "notes": ["Sites are numbered by element in the order of the structure's list, and are given only where an element's atoms differ by 0.05 e or more.", "A Bader charge is not an oxidation state: in a salt it's usually smaller, and in an alloy it also counts how the atoms share the space.", "Our own script averages the atoms' charges, and gives any maximum of the density on a bond between two like atoms of a non-metal or metalloid to those atoms.", "Electrons between the atoms, as in an electride, count as an atom's unless the density has a maximum there.", "The values leave out spin–orbit coupling."], "caution": "The crystal's structure or ground state is in some doubt; see the notes after the results.", "structure": {"cell": {"a": 8.742, "b": 3.862, "c": 7.81, "beta": 116.5}, "sites": [["V", "2a", 0, 0, 0], ["Pd", "2c", 0, 0, 0.5], ["Pd", "4i", 0.4991, 0, 0.7581], ["Pt", "4i", 0.2482, 0, 0.3697], ["Pt", "4i", 0.2539, 0, 0.8795]], "relaxed_in": "r²SCAN", "starting_structure": "a guess, made by putting other elements into another crystal's structure, and relaxing or resizing it with learned potentials"}, "values": {"mean_charges_e": {"V": 1.44, "Pd": 0.0, "Pt": -0.36}, "charges_of_unlike_sites_e": {"Pd1": 0.1, "Pd2": -0.06, "Pt1": -0.27, "Pt2": -0.44}, "mean_basin_volumes_Å3": {"V": 9.1, "Pd": 14.1, "Pt": 16.6}}, "ground_state": {"method": "r²SCAN", "program": "our DFT code", "energy_above_hull_meV_per_atom": 1, "magnetic_order": "antiferromagnetic", "kind_of_order_is_decided_in_this_method": false}, "notes_on_the_results": {"notes": ["The remaining notes are on the crystal's structure and ground state.", "The magnetic order is undecided, since the lowest states are too close to rank with confidence. DFT often gives a metal weak moments that the real one lacks, so this one's may not be real."]}, "run_times": {"this_property": ["Our DFT code, r²SCAN single point with Bader charges, 2 runs (16 atoms, 512 k-points, spin-polarised): 3.6 to 3.8 min each on 16 vCPUs (AMD EPYC)."]}}